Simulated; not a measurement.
{"capacitor": "A film of wurtzite Al₀.₆₇Sc₀.₃₃N (0001), 8 cation planes thick, at the polar bulk's lattice, between Pt(111) electrodes, polarised upwards, with one N vacancy in the outermost layer at the top face", "model": "It's a periodic stack at 0 K, which starts as one domain with abrupt, coherent interfaces, though the search may move their outermost anions. One slab of the electrode joins the film's top to the next image's bottom, which shorts the capacitor. The cell's area is 55.3 Å², each plane has 6 of the film's cations, and the electrodes are strained onto it. The alloy is one ordered arrangement, with the same composition in every layer, and its rarer cations in zigzag chains of neighbours across the film, so its gap can differ from a random alloy's. Unless a change is named, the film starts stoichiometric, in whole bilayers. Polarisation is counted from the flat, layered form's, so it points to the metal-polar face.", "method": "Plane-wave PAW DFT in VASP 6.6.1 at 520 eV, with 3 irreducible k-points, Gaussian smearing of 0.15 eV and no spin. For each face the learned potential PET-MAD proposed structures, from a basin-hopping search of the registry and the outermost atoms' places, at one orientation of the electrode. Where it found several low ones, they were ranked by three DFT steps each, in a film of 6 cation planes whose middle was held as in the bulk. The whole stack's atoms and its third cell vector were then relaxed in r²SCAN+rVV10, with PET-MAD proposing the steps. Every other method is a single point on that structure. In that relaxed stack PET-MAD tried 6 anions to take. After three DFT steps its best starts had 0.11 eV, 0.00 eV and 0.12 eV (from the unrelaxed site) over the one that was relaxed in r²SCAN+rVV10, as a neutral cell. The defect repeats every 55 Å² (1.8×10¹⁴ cm⁻²), with its nearest image 5.6 Å away. A defect can trade electrons with the electrodes, and a charged one is then a sheet of charge, which can cost more than a dilute one would. The N goes to N₂ at 0 K, with no zero-point energy or correction of the molecule's binding. Where atoms took each other's sites, the defect is given where it ended. The emptied site is carried with the cation planes beside it. The bands' shifts are those of the electrostatic potential at the cations. A barrier is the distance from the Fermi level to the film's band edge, extrapolated to its outermost cations along the straight line of the electrostatic potential at its middle's atoms, whose slope is the field. In a polar (001) fluorite that line is fitted with a tail from each face, which falls to 31% a plane, so its field is the one that the middle would have without the faces' distortions. r²SCAN+rVV10's edges are those of a crystal that repeats the film's middle, on a Γ-centred mesh and without spin–orbit coupling. A layer's offset is null where it lacks a fifth or more of the bulk's anions.", "known_errors": "These energies have no measured values to be checked against. Faces of nearly the same energy can have very different barriers, and the search can miss a lower one. Between HfO₂, Hf₀.₅Zr₀.₅O₂ and ZrO₂ on one electrode, beyond the usual shift between those films, 30% of the barriers differed by over 0.25 eV (14% of their mean), and the worst by 2.5 eV, which can reverse the change on switching. So such a difference may come from the face that was found, and not from the film or electrode.", "numerical_checks": "The relaxation took 5 DFT points, and left a largest force of 0.017 eV/Å. A single point with spin, repeated with a tighter tolerance as it hadn't settled, ended with moments of up to 0.11 µB, on Pt, and an energy 0.006 eV a cell lower.", "the_film's_bulk": {"lattice": "stress-free", "atoms_in_its_cell": 12, "that_cell's_r²SCAN+rVV10_edges_A": [5.636, 5.657, 4.96], "angles_deg": [90.0, 90.0, 119.9], "gaps_eV": {"r²SCAN+rVV10": 3.28, "PBEsol": 2.8, "LDA": 2.75, "RPBE": 2.94, "TASK": 3.93, "HSE06": 4.2}, "the_polar_phase's_r²SCAN+rVV10_polarisation_across_the_film_uC_per_cm2": 106.3, "its_PBEsol_optical_permittivity": 5.7}, "the_electrodes": {"crystal": "fcc Pt", "face": "Pt(111)", "r²SCAN+rVV10_bulk_a_b_c_A": [3.935, 3.935, 3.935], "principal_strains_to_fit_the_film_percent": [1.8, 1.3], "atomic_planes": 5, "atoms_in_its_first_plane": {"Pt": 8}}, "energy_to_make_it_eV": {"r²SCAN+rVV10": 2.13, "PBEsol": 1.79, "LDA": 2.04, "RPBE": 1.52, "the_methods_agree_in_sign": "yes", "PBEsol_on_a_finer_k-mesh": 1.83, "r²SCAN+rVV10_with_spin": 2.15}, "without_the_defect": {"outcome": "It stays polar, with 102% of the bulk's polarisation across its middle.", "r²SCAN+rVV10_barriers_at_the_bottom_and_top_eV": {"for_electrons": [1.89, 2.22], "for_holes": [1.45, 1.12]}, "r²SCAN+rVV10_upward_field_MV_per_cm": 1.9}, "r²SCAN+rVV10_surroundings": {"the_emptied_site": {"height_above_the_bottom_cation_plane_A": 16.85, "its_nearest_atoms_before_A": "Al 1.89; Al 1.89; Al 1.89; Sc 2.11", "and_after_A": "Sc 2.42; Al 2.51; Al 2.62; Al 2.65"}, "electrons_that_the_electrode's_own_atoms_gain_at_the_bottom_and_top_by_Bader": [0.08, 1.48], "cation_planes_from_the_bottom": {"height_A": [0.0, 2.5, 4.97, 7.44, 9.91, 12.37, 14.79, 17.64], "cations'_offset_above_their_layer's_anions_A": [0.41, 0.48, 0.48, 0.48, 0.47, 0.47, 0.45, 0.8], "that_offset_in_the_bulk_A": [0.5, 0.5, 0.5, 0.5, 0.5, 0.5, 0.5, 0.5], "states_at_the_Fermi_level_per_eV_and_cation": [0.02, 0.0031, 0.00034, 7.4e-05, 8.8e-05, 0.0003, 0.0042, 0.024], "cations'_mean_Bader_charge_e": [2.23, 2.23, 2.23, 2.23, 2.23, 2.23, 2.23, 2.13], "that_offset_without_the_defect_A": [0.44, 0.52, 0.52, 0.51, 0.51, 0.51, 0.51, 0.56], "the_defect's_shift_of_the_bands_against_the_Fermi_level_eV": [-0.11, -0.23, -0.37, -0.5, -0.59, -0.67, -0.64, -0.57]}}, "r²SCAN+rVV10_structure": {"formula": "Sc16N47Al32Pt40", "cell_A": [[5.636, 0.0, 0.0], [0.0, 9.81, 0.0], [1.697, -0.343, 31.491]], "only_these_atoms_are_printed": "those within 4.5 Å of the defect", "the_emptied_site_x_y_z_A": [2.97, 8.11, 16.85], "atoms_x_y_z_A": "Al 2.90 8.24 14.24; N 1.84 6.75 14.28; N 4.72 8.09 14.30; N 2.12 0.09 14.37; N 4.93 4.97 14.45; Sc 2.84 4.99 14.83; Sc 0.05 0.06 14.87; Al 2.93 1.74 14.92; Al 0.08 6.62 14.97; N 3.01 1.85 16.80; N 0.16 6.68 16.84; N 2.70 4.96 16.89; N 5.62 0.08 16.95; Sc 4.71 4.91 17.54; Al 4.77 1.75 17.55; Sc 1.97 0.33 17.71; Al 5.44 8.24 17.79; Al 1.69 6.20 17.86; Pt 1.69 7.98 19.62; Pt 4.46 7.96 19.92; Pt 3.15 5.50 19.95; Pt 3.17 0.64 19.99"}, "notes_on_the_results": {"doubts": ["At one face or both, the electrode's atoms moved by a median of up to 0.4 Å against the film, so the energy includes its sliding or rearranging."]}, "run_times": ["r²SCAN+rVV10 relaxation of the film's bulk crystal in VASP (12 atoms): 1,844 s on 32 vCPUs (AMD EPYC).", "r²SCAN+rVV10, PBEsol, LDA, RPBE, TASK band edges of the film's bulk crystal in VASP (12 atoms): 82 s on 32 vCPUs (Intel Xeon).", "HSE06 band edges of the film's bulk crystal in VASP (12 atoms): 927 s on 32 vCPUs (AMD EPYC).", "r²SCAN+rVV10 Berry phases and PBEsol optical permittivity of the film's bulk crystal in VASP (12 atoms): 672 s on 32 vCPUs (AMD EPYC).", "r²SCAN+rVV10 relaxation of an electrode's bulk crystal in VASP (4 atoms): 309 s on 16 vCPUs (AMD EPYC).", "r²SCAN+rVV10 relaxation and single points of a molecule in VASP (2 atoms): 178 s on 16 vCPUs (AMD EPYC).", "search for an interface's structure with the learned potential PET-MAD, 2 runs (88 atoms): 387 to 503 s each on 32 vCPUs (AMD EPYC, Intel Xeon).", "first relaxation of a capacitor with the learned potential PET-MAD, 7 runs (112 to 136 atoms): 14 to 24 s each on 8 vCPUs (AMD EPYC).", "r²SCAN+rVV10 relaxation of a capacitor in VASP, with steps from PET-MAD, 11 runs (112 to 136 atoms): 891 to 3,178 s each on 32 vCPUs (AMD EPYC, Intel Xeon).", "search for a defect's site with the learned potential PET-MAD (136 atoms): 125 s on 32 vCPUs (AMD EPYC).", "r²SCAN+rVV10 single point of a capacitor in VASP, with Bader charges by critic2, 2 runs (135 to 136 atoms): 1,056 to 1,392 s each on 32 vCPUs (AMD EPYC).", "PBEsol, LDA, RPBE single points of a capacitor in VASP, 2 runs (135 to 136 atoms): 738 to 996 s each on 32 vCPUs (Intel Xeon).", "PBEsol single point of a capacitor in VASP, 2 runs (135 to 136 atoms): 797 to 1,068 s each on 32 vCPUs (AMD EPYC).", "r²SCAN+rVV10 single point of a capacitor with spin in VASP, 2 runs (135 to 136 atoms): 1,923 to 4,445 s each on 32 vCPUs (Intel Xeon).", "tighter r²SCAN+rVV10 single point of a capacitor with spin in VASP (135 atoms): 2,800 s on 32 vCPUs (AMD EPYC).", "TASK single point of a capacitor in VASP (136 atoms): 928 s on 32 vCPUs (Intel Xeon).", "r²SCAN+rVV10 band edges and Berry phase of a crystal that repeats the film's middle in VASP (12 atoms): 83 s on 32 vCPUs (AMD EPYC)."]}